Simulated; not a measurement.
{"property": "how strain changes a point defect's energies", "host": "4H-SiC", "formula": "SiC", "defect": "an interstitial Ir", "symbol": "Ir_i", "method": "Plane-wave PAW DFT, in a supercell of 400 sites with one k-point at Γ, Gaussian smearing of 0.01 eV and no symmetry, at 0 K and without vibrations, dispersion or spin–orbit coupling. Each charge starts from its own lowest site, structure and spin, which a search of many sites, rebonded shapes and random moves had found in r²SCAN and HSE06, without strain. HSE06 relaxed the atoms to 0.005 eV/Å without strain, and to 0.01 at each strain of the series. DD-r²SCAN and r²SCAN each moved the atoms again, without strain. Each method has its own lattice and elastic constants, and its cutoff's middle is 390 eV in HSE06, 570 eV in DD-r²SCAN and 570 eV in r²SCAN. DD-r²SCAN is a dielectric-dependent global hybrid on r²SCAN, whose 15.1% of exact exchange is the inverse of r²SCAN's optical permittivity. G₀W₀ gives only the slope of the host's gap, on r²SCAN's orbitals and lattice and among 6×6×2 k-points. Each relaxed cell was searched for lower electronic states, with an open shell's net spin held. A strained one starts from the unstrained structure and magnetic order, so another form may come lower under strain. Dipoles come from the stress less the perfect supercell's, averaged over the defect's own symmetry. Charged formation energies have Kumagai and Oba's correction, with r²SCAN's static permittivity and its slope in the strain. Their dipoles take the band edge's own slope, in place of the program's estimated offset.", "known_error": "Against measurements, and as a share of their mean size, HSE06 missed the volumes of 12 dopants in Si, Ge, GaAs and diamond by 20% on average, the pressure shifts of 16 levels in Si, Ge, GaAs and InP by 19%, and the traceless dipoles of 6 defects in Si and diamond by 26%, with every clear sign right. Most of those levels' shifts are largely the band's own. No other host was checked, and so no oxide or nitride.", "definitions": "Strain and stress are positive in tension. The conventional cell's a lies along x and its b in the plane of x and y, and tensors are listed as xx, yy, zz, yz, xz and xy. The elastic dipole is minus the formation energy's slope in the strain, with the atoms' chemical potentials fixed. The relaxation volume is that energy's slope in the pressure, where 1 Å³ is 6.24 meV/GPa. It's the crystal's change of volume at a fixed number of sites. An atom's listed neighbours are only its nearest, and may leave out bonds that are over about a tenth longer. A charged defect's values depend on where its electrons go, and have the Fermi level tied to the valence band's top unless they name the conduction band. Where a strain splits either edge, dipoles and slopes take its mean, while the series takes the highest valence state and the lowest conduction one. Under biaxial strain the crystal is a film on the named plane with a free face, and under uniaxial stress a bar along the named direction with free sides, both by linear elasticity. Slopes are for the printed orientation under each equivalent plane or direction. The series takes at each sign the one that lowers the energy most, as if the defect could turn. Each charge is oriented and turned by itself, so the difference of two charges' printed slopes needn't be a level's. The values hold only for the printed form and its copies under the host's symmetry. Any form on an unlike site or along an unlike bond (basal instead of along c, or the reverse) wasn't strained, though it can lie close in energy and have slopes of the other sign.", "notes": ["By the search it can also take the charge +3, at which it wasn't strained.", "In HSE06 a first series tipped the charge -1 into a form that is 0.02 eV lower even without strain, and all its values are for that form."], "host_crystal": {"space_group": "P6_3mc", "a_b_c_Å": {"HSE06": [3.073, 3.073, 10.056], "DD-r²SCAN": [3.069, 3.069, 10.048], "r²SCAN": [3.078, 3.078, 10.077]}, "volume_per_atom_Å3": {"HSE06": 10.28, "DD-r²SCAN": 10.25, "r²SCAN": 10.33}, "bulk_modulus_GPa": {"HSE06": 233, "DD-r²SCAN": 235, "r²SCAN": 227}, "elastic_constants_in_HSE06_GPa": {"C11": 528, "C12": 115, "C13": 58, "C33": 577, "C44": 171, "C66": 207}, "band_gap_eV": {"HSE06": 3.15, "DD-r²SCAN": 3.51, "r²SCAN": 2.61}, "gap_under_pressure_meV_per_GPa": {"HSE06": 2.4, "DD-r²SCAN": 3.0, "r²SCAN": 2.3, "G₀W₀": 4.4}, "dipole_to_add_per_unit_charge_for_the_conduction_band_in_HSE06_eV": [-2.6, -2.6, 6.7, 0.0, 0.0, 0.0]}, "states": [{"charge": 1, "net_spin_μB": 0, "structure_in_HSE06": {"point_group_within_0.1_Å": "m", "in_words": "One Ir lies between the sites, with 1 C at 1.81 Å, 2 C at 2.14 Å, 2 Si at 2.17 Å and 2 Si at 2.46 to 2.47 Å. One C has 2 Si at 1.78 to 1.86 Å and 1 Ir at 1.81 Å, and lies 0.54 Å from a site of C, which in the perfect crystal has 4 neighbours at a mean 1.88 Å. The host's other largest moves are Si by 0.45 Å and Si by 0.45 Å.", "nearest_atoms_Å": ["C -0.78 0.45 -0.09", "Ir 0.78 -0.45 0.09", "Si -2.09 1.21 0.86", "Si -0.48 0.28 -1.91", "C 1.21 -2.55 0.18", "C 2.81 0.23 0.18", "Si 1.43 1.39 1.04", "Si -0.49 -1.94 1.04", "Si 2.79 -1.61 0.89"]}, "Bader_charges_and_volumes_in_HSE06": "Ir -0.96 e and 17.1 Å³; C -1.61 e and 12.5 Å³; the perfect host's C -2.87 e and 16.3 Å³; the perfect host's Si +2.87 e and 4.3 Å³", "elastic_dipole_eV": {"HSE06": [29.9, 30.9, 29.2, -2.2, 3.8, 0.8], "DD-r²SCAN": [30.7, 31.6, 29.8, -2.2, 3.8, 0.8], "r²SCAN": [30.2, 31.0, 29.6, -2.2, 3.8, 0.7]}, "relaxation_volume_Å3": {"HSE06": 20.7, "DD-r²SCAN": 20.9, "r²SCAN": 21.4}, "relaxation_volume_with_the_Fermi_level_at_the_conduction_band_Å3": {"HSE06": 21.0, "DD-r²SCAN": 21.4, "r²SCAN": 21.7}, "slopes_of_the_formation_energy": {"meV_per_%_of_biaxial_strain": {"(0 0 1)": {"HSE06": -550, "DD-r²SCAN": -569, "r²SCAN": -560}}, "meV_per_%_of_strain_under_uniaxial_stress": {"[1 0 0], [0 1 0]": {"HSE06": -212, "DD-r²SCAN": -221, "r²SCAN": -220}, "[1 1 0]": {"HSE06": -229, "DD-r²SCAN": -238, "r²SCAN": -234}}}}, {"charge": 0, "net_spin_μB": 1, "structure_in_HSE06": {"point_group_within_0.04_Å": "1", "in_words": "One Ir lies between the sites, with 3 C at 1.92 to 2.15 Å and 6 Si at 2.14 to 2.71 Å. One C has 2 Si at 1.77 to 1.87 Å, 1 Ir at 1.92 Å and 1 Si at 2.08 Å, and lies 0.54 Å from a site of C, which in the perfect crystal has 4 neighbours at a mean 1.88 Å. The host's other largest moves are Si by 0.46 Å. The largest moments, in μB, are 0.28 on C and 0.26 on Ir.", "nearest_atoms_Å": ["C -0.92 0.27 -0.02", "Ir 0.92 -0.27 0.02", "Si -2.10 1.31 0.79", "Si -0.53 0.39 -1.84", "C 2.85 0.45 0.14", "Si -0.60 -1.58 0.90", "Si 1.39 1.61 0.95", "C 1.12 -2.40 0.11", "Si 2.75 -1.44 0.85", "Si 2.66 0.42 -1.78", "Si 1.10 -2.28 -1.79"]}, "Bader_charges_and_volumes_in_HSE06": "Ir -1.15 e and 17.1 Å³; C -2.05 e and 13.3 Å³", "elastic_dipole_eV": {"HSE06": [33.9, 31.2, 26.0, 1.0, 2.8, 4.0], "DD-r²SCAN": [34.8, 32.1, 26.5, 1.1, 2.8, 4.2], "r²SCAN": [34.0, 31.6, 26.0, 1.2, 2.7, 4.3]}, "relaxation_volume_Å3": {"HSE06": 20.9, "DD-r²SCAN": 21.2, "r²SCAN": 21.5}, "slopes_of_the_formation_energy": {"meV_per_%_of_biaxial_strain": {"(0 0 1)": {"HSE06": -600, "DD-r²SCAN": -621, "r²SCAN": -609}}, "meV_per_%_of_strain_under_uniaxial_stress": {"[1 0 0]": {"HSE06": -254, "DD-r²SCAN": -264, "r²SCAN": -258}, "[1 1 0]": {"HSE06": -271, "DD-r²SCAN": -283, "r²SCAN": -281}, "[0 1 0]": {"HSE06": -187, "DD-r²SCAN": -196, "r²SCAN": -192}}}}, {"charge": -1, "net_spin_μB": 0, "structure_in_HSE06": {"point_group_within_0.1_Å": "m", "in_words": "One Ir lies between the sites, with 2 C at 2.05 to 2.06 Å, 1 Si at 2.15 Å, 2 C at 2.23 Å, 4 Si at 2.31 to 2.36 Å and 1 Si at 2.58 Å. One C has 3 Si at 1.76 to 1.89 Å and 1 Ir at 2.05 Å, and lies 0.61 Å from a site of C, which in the perfect crystal has 4 neighbours at a mean 1.88 Å. The host's other largest moves are Si by 0.36 Å.", "nearest_atoms_Å": ["C -0.68 -0.39 0.66", "Ir 0.68 0.39 -0.66", "Si -2.20 -1.27 0.75", "Si -0.67 1.49 0.85", "Si 0.96 -1.33 0.85", "C 1.05 0.61 -2.68", "Si -0.64 -0.37 -2.18", "C 0.99 2.44 0.14", "C 2.61 -0.37 0.14", "Si 0.95 2.41 -1.86", "Si 2.56 -0.38 -1.86", "Si 2.54 1.47 0.75"]}, "Bader_charges_and_volumes_in_HSE06": "Ir -1.34 e and 17.6 Å³; C -2.42 e and 13.8 Å³", "elastic_dipole_eV": {"HSE06": [24.6, 21.7, 40.2, 1.1, 2.0, 2.5], "DD-r²SCAN": [25.6, 22.4, 40.5, 1.2, 2.0, 2.7], "r²SCAN": [25.3, 22.0, 39.8, 1.2, 2.2, 2.8]}, "relaxation_volume_Å3": {"HSE06": 19.9, "DD-r²SCAN": 20.2, "r²SCAN": 20.6}, "relaxation_volume_with_the_Fermi_level_at_the_conduction_band_Å3": {"HSE06": 19.5, "DD-r²SCAN": 19.7, "r²SCAN": 20.2}, "slopes_of_the_formation_energy": {"meV_per_%_of_biaxial_strain": {"(0 0 1)": {"HSE06": -382, "DD-r²SCAN": -406, "r²SCAN": -402}}, "meV_per_%_of_strain_under_uniaxial_stress": {"[1 0 0], [1 1 0]": {"HSE06": -169, "DD-r²SCAN": -181, "r²SCAN": -180}, "[0 1 0]": {"HSE06": -116, "DD-r²SCAN": -124, "r²SCAN": -122}}}}], "levels": [{"transition": "(+1/0)", "above_the_valence_band_eV": {"HSE06": 1.81, "DD-r²SCAN": 1.9, "r²SCAN": 1.4}, "growth_of_its_distance_from_the_valence_band_meV_per_GPa": {"HSE06": 1, "DD-r²SCAN": 2, "r²SCAN": 1}, "growth_of_its_distance_from_the_conduction_band_meV_per_GPa": {"HSE06": 1, "DD-r²SCAN": 1, "r²SCAN": 1}}, {"transition": "(0/-1)", "above_the_valence_band_eV": {"HSE06": 1.92, "DD-r²SCAN": 2.09, "r²SCAN": 1.61}, "growth_of_its_distance_from_the_valence_band_meV_per_GPa": {"HSE06": -6, "DD-r²SCAN": -7, "r²SCAN": -6}, "growth_of_its_distance_from_the_conduction_band_meV_per_GPa": {"HSE06": 9, "DD-r²SCAN": 10, "r²SCAN": 8}}], "agreement_of_the_methods": "Each of the defect's volumes and slopes has 3 methods. Of the 17 that aren't close to zero, they agree on every sign, and their range is a median 4% of the largest size. They agree on the order of the charges' volumes.", "series_in_HSE06": {"hydrostatic_pressure": {"volume_change_%": [-1.5, 0.0, 1.5], "pressure_GPa": [3.6, 0.0, -3.38], "band_gap_eV": [3.154, 3.146, 3.137], "charge_+1": {"change_in_formation_energy_meV": [458, 0, -442], "the_same_at_the_conduction_band_meV": [466, 0, -451], "mean_distance_from_Ir_to_its_1_nearest_C_Å": [1.808, 1.811, 1.814]}, "charge_0": {"change_in_formation_energy_meV": [464, 0, -447], "mean_distance_from_Ir_to_its_3_nearest_C_Å": [2.035, 2.042, 2.05]}, "charge_-1": {"change_in_formation_energy_meV": [441, 0, -425], "mean_distance_from_Ir_to_its_4_nearest_C_Å": [2.131, 2.14, 2.15]}, "(+1/0)_above_the_valence_band_eV": [1.82, 1.814, 1.809], "(0/-1)_above_the_valence_band_eV": [1.899, 1.944]}, "biaxial_strain_on_(0 0 1)": {"strain_%": [-2.0, -1.0, 0.0, 1.0, 2.0], "stress_GPa": [-13.71, -6.58, 0.0, 6.06, 11.62], "volume_change_per_unit_strain": 1.8, "band_gap_eV": [2.986, 3.073, 3.146, 3.145, 3.042], "rise_of_the_valence_top_beyond_its_mean_slope_meV": [14, 3, 0, 62, 158], "charge_+1": {"change_in_formation_energy_meV": [1151, 563, 0, -479, -904], "the_same_at_the_conduction_band_meV": [991, 490, 0, -480, -1008], "mean_distance_from_Ir_to_its_1_nearest_C_Å": [1.804, 1.811, 1.818, 1.825]}, "charge_0": {"change_in_formation_energy_meV": [1246, 611, 0, -588, -1152], "mean_distance_from_Ir_to_its_3_nearest_C_Å": [2.013, 2.027, 2.042, 2.057, 2.072]}, "charge_-1": {"change_in_formation_energy_meV": [656, 351, 0, -481, -1035], "mean_distance_from_Ir_to_its_4_nearest_C_Å": [2.117, 2.126, 2.14, 2.165, 2.181]}, "(+1/0)_above_the_valence_band_eV": [1.909, 1.863, 1.814, 1.705, 1.567], "notes": ["At -2% and -1%, the two levels of the charge 0 are in reverse order, so it isn't stable at any Fermi level there."]}, "uniaxial_stress_along_[1 0 0]_unless_another_is_named": {"strain_%": [-1.0, 0.0, 1.0], "stress_GPa": [-5.12, 0.0, 4.87], "volume_change_per_unit_strain": 0.71, "band_gap_eV": [3.04, 3.146, 3.068], "rise_of_the_valence_top_beyond_its_mean_slope_meV": [55, 0, 50], "charge_+1": {"direction": ["[1 0 0]", null, "[1 1 0]"], "change_in_formation_energy_meV": [264, 0, -181], "the_same_at_the_conduction_band_meV": [158, 0, -259], "mean_distance_from_Ir_to_its_1_nearest_C_Å": [1.807, 1.811, 1.812]}, "charge_0": {"direction": ["[0 1 0]", null, "[1 1 0]"], "change_in_formation_energy_meV": [184, 0, -276], "mean_distance_from_Ir_to_its_3_nearest_C_Å": [2.037, 2.042, 2.049]}, "charge_-1": {"direction": ["[0 1 0]", null, "[1 0 0]"], "change_in_formation_energy_meV": [59, 0, -232], "mean_distance_from_Ir_to_its_4_nearest_C_Å": [2.137, 2.14, 2.153]}, "(+1/0)_above_the_valence_band_eV": [1.734, 1.814, 1.72]}}, "run_times": ["HSE06 relaxation and search for lower states of the perfect supercell, in the DFT code (400 atoms): 36 s on one H200.", "HSE06 relaxation and search for lower states, in the DFT code, 4 runs (401 atoms): 34 to 44 s each on one H200.", "HSE06 relaxations and searches for lower states under strain of the perfect supercell, in the DFT code, 4 runs (400 atoms): 63 to 113 s each on one H200.", "HSE06 relaxations and searches for lower states under strain of the perfect supercell, in the DFT code (400 atoms): 61 s on one H100.", "HSE06 relaxations and searches for lower states under strain, in the DFT code, 4 runs (401 atoms): 216 to 240 s each on one H200.", "DD-r²SCAN relaxation and search for lower states of the perfect supercell, in the DFT code (400 atoms): 55 s on one H200.", "DD-r²SCAN relaxation and search for lower states, in the DFT code, 3 runs (401 atoms): 60 to 72 s each on one H200.", "r²SCAN relaxation and search for lower states of the perfect supercell, in the DFT code (400 atoms): 135 s on 16 vCPUs (AMD EPYC).", "r²SCAN relaxation and search for lower states, in the DFT code, 3 runs (401 atoms): 271 to 668 s each on 16 vCPUs (Intel Xeon)."]}